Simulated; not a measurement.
{"formula": "Ba4CeRh3O12", "space_group": "C2/m", "property": "plasma frequency and Fermi velocity", "method": {"name": "r²SCAN", "program": "The DFT code and BoltzTraP2 26.3.1", "known_error": "In our tests on 28 metals, its plasma frequencies missed the measured ones by 13% in the median and were mostly too high, most of all in the magnets Fe and FeSn, at 1.7 and 2.6 times the measured."}, "notes": ["BoltzTraP2 interpolated the bands from 1398 irreducible k-points. The sums over the Fermi surface are at 300 K, without spin–orbit coupling. The plasma frequency is Drude's, unscreened. All electrons are taken to have one mean free path λ, which isn't calculated. Correlations that make electrons heavier are left out.", "These are the figures of the magnetic order that is given, and can change much with that order.", "Where Ce's 4f states lie at the Fermi level, their correlation can make the real velocity and plasma frequency far lower.", "The remaining notes are on the crystal's structure and ground state.", "r²SCAN leaves the 4f electron of trivalent Ce at the Fermi level, which can make an insulator a metal. A partly filled 4f shell has several states in r²SCAN, and a calculation can end in one that is up to 0.1 eV per atom above the lowest.", "Without a U, r²SCAN can turn an insulating oxide or halide with moments into a metal.", "r²SCAN can give a metal moments that are too large, or that the real one lacks, and can choose the wrong order."], "caution": "The crystal's structure or ground state is in some doubt; see the notes after the results.", "structure": {"cell": {"a": 10.189, "b": 5.887, "c": 10.328, "beta": 109.79}, "sites": [["Ba", "4i", 0.1307, 0, 0.3922], ["Ba", "4i", 0.2817, 0, 0.8502], ["Ce", "2a", 0, 0, 0], ["Rh", "2d", 0, 0.5, 0.5], ["Rh", "4i", 0.4183, 0, 0.2462], ["O", "4i", 0.223, 0, 0.1253], ["O", "4i", 0.3822, 0, 0.6208], ["O", "8j", 0.0376, 0.2625, 0.8655], ["O", "8j", 0.1196, 0.2649, 0.6263]], "relaxed_in": "r²SCAN", "starting_structure": "a guess, made by putting other elements into another crystal's structure, and relaxing or resizing it with learned potentials"}, "values": {"plasma_frequency_eV": 0.87, "rms_fermi_velocity_1e5_m_per_s": 1.22, "resistivity_times_mean_free_path_1e-16_ohm_m2": 84.7, "lowest_plasma_frequency_eV": 0.72, "highest_plasma_frequency_eV": 1.08, "resistivity_times_mean_free_path_along_best_axis_1e-16_ohm_m2": 58.8, "resistivity_times_mean_free_path_along_worst_axis_1e-16_ohm_m2": 112, "spin_polarisation_of_current_percent": -90}, "ground_state": {"method": "r²SCAN", "program": "dft", "energy_above_hull_meV_per_atom": 0, "magnetic_order": "ferromagnetic", "kind_of_order_is_decided_in_this_method": false}, "notes_on_the_results": {"notes": ["The plasma frequency is 1.08 eV normal to the ab plane, 0.75 along a and 0.72 along b, with a root mean square of 0.87.", "The resistivity times λ is 58.8 × 10⁻¹⁶ Ω m² normal to the ab plane, 105 along a and 112 along b, with a harmonic mean of 84.7.", "The mean plasma frequency is 0.20 eV for the majority spin and 0.84 eV for the minority spin, which add in squares. In these sums the two spins have 0.04 and 0.24 states per eV and atom, with root-mean-square velocities of 0.75 and 1.28 × 10⁵ m/s. With one relaxation time, the current's spin polarisation is 90%, in favour of the minority spin.", "The remaining notes are on the crystal's structure and ground state.", "The magnetic order is undecided, since the lowest states are too close to rank with confidence.", "The ground state's Fermi level lies about 0.6 eV below a gap of about 1.1 eV, with 3 holes between them for every 20 atoms."]}, "run_times": {"this_property": ["r²SCAN single point with band energies, 9 runs (20 atoms, 288 k-points, spin-polarised): from 58 s (bands at 70 k-points) to 3.8 min (bands at 320 k-points) on 16 vCPUs, summing to 21 min.", "BoltzTraP2, band interpolation and Boltzmann transport, 4 runs (20 atoms, 11 bands): from 4 s (70 irreducible k-points) to 9 s (1,398 irreducible k-points) on 4 vCPUs (Intel Xeon), summing to 21 s.", "Together these used 5.7 vCPU-hours."]}}